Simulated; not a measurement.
{"formula": "BaSc4Si5O17", "space_group": "P2_1/m", "property": "surface energy and band edges", "of": {"face": "(0 1 0)", "terminations": ["half a plane of O, with O at 0.28 Å and Sc at 0.46 Å beneath it as cut", "half a plane of O, with BaSiO2 at 1.30 Å beneath it as cut"]}, "method": {"name": "r²SCAN on a slab", "program": "dft"}, "notes": ["The cut leaves half of one plane on each side, and a face that ends in a whole plane can have very different values.", "The cut breaks 7.5 Ba–O (2.68 to 2.93 Å), 6.0 Sc–O (2.17 to 2.25 Å) and 3.0 Si–O (1.63 to 1.66 Å) bonds per nm², besides 3.0 Ba–O (3.38 Å) contacts, for the two new faces together.", "The slab's two sides differ, so its energy and stress are their means, and any pair of numbers is in the order of the terminations.", "The slab is bare and stoichiometric. A learned potential (PET-OMat) chose its cut.", "The remaining notes are on the crystal's structure and ground state.", "The gap in r²SCAN is typically 20 to 30% too narrow, by our tests."], "caution": "Some of these results are doubtful; see the notes after them.", "values": {"mean_surface_energy_J_per_m2": null, "ionisation_energy_eV": null, "electron_affinity_eV": null}, "structure": {"cell": {"a": 5.311, "b": 19.442, "c": 6.601, "beta": 107.36}, "sites": [["Ba", "2e", 0.2332, 0.25, 0.3081], ["Sc", "4f", 0.3062, 0.0372, 0.6131], ["Sc", "4f", 0.3615, 0.6597, 0.0348], ["Si", "2e", 0.0568, 0.25, 0.7724], ["Si", "4f", 0.1976, 0.063, 0.0885], ["Si", "4f", 0.2343, 0.6319, 0.5065], ["O", "2a", 0, 0, 0], ["O", "2e", 0.3616, 0.25, 0.9154], ["O", "2e", 0.8431, 0.25, 0.9033], ["O", "4f", 0.0145, 0.1833, 0.616], ["O", "4f", 0.0251, 0.1303, 0.0968], ["O", "4f", 0.0898, 0.5596, 0.5221], ["O", "4f", 0.3743, 0.0746, 0.9253], ["O", "4f", 0.3768, 0.6687, 0.73], ["O", "4f", 0.386, 0.036, 0.3191], ["O", "4f", 0.4296, 0.6274, 0.3568]], "relaxed_in": "r²SCAN", "starting_structure": "a guess, made by putting other elements into another crystal's structure, and relaxing or resizing it with learned potentials", "slab": {"atoms": 216, "thickness_A": 38.9, "surface_cell": {"a": 6.6, "b": 10.62, "gamma": 72.6}}}, "ground_state": {"method": "r²SCAN", "program": "dft", "energy_above_hull_meV_per_atom": 0, "magnetic_order": "none"}, "notes_on_the_results": {"notes": ["As cut, the slab has an electric field inside, from a polar cut or from charge that passes between its sides, and it wasn't relaxed. Another termination of this face needn't have one. Such a field tilts a slab's levels, and makes its energy depend on its thickness. So its figures are unreliable, and none is given as a value."], "on_the_method": {"known_error": "None applies, since it gives no value."}}, "run_times": {"this_property": ["The learned potential PET-OMat, first guess at the structure, which DFT may not use (54 atoms): 12 s on 4 vCPUs (Intel Xeon).", "The learned potential PET-OMat, screening and relaxations of candidate slabs, 5 runs: from 9 s (at most 128 atoms) to 21 min (at most 200 atoms, 8 faces) on 16 vCPUs, summing to 45 min.", "r²SCAN relaxation in a fixed cell, 6 runs (cell with vacuum): from 45 s (108 atoms, 4 k-points, 6 steps) to 4.1 min (162 atoms, 3 k-points, 7 steps) on 16 vCPUs, summing to 10 min.", "r²SCAN single point, 15 runs: from 17 s (108 atoms, 18 k-points) to 12 min (216 atoms, 8 k-points, cell with vacuum) on 16 vCPUs, summing to 34 min.", "r²SCAN single point (216 atoms, 54 k-points, cell with vacuum): 20 min on 32 vCPUs (Intel Xeon).", "r²SCAN single point with band energies, 4 runs: from 12 s (54 atoms, 12 k-points, bands at 1 k-point) to 8.4 min (216 atoms, 8 k-points, bands at 10 k-points, cell with vacuum) on 16 vCPUs (Intel Xeon), summing to 20 min.", "r²SCAN single point with band energies (54 atoms, 10 k-points, bands at 1 k-point): 25 s on 4 vCPUs (Intel Xeon).", "HSE06 single point with band energies (54 atoms, 10 k-points, bands at 4 k-points): 31 s on 32 vCPUs (AMD EPYC).", "HSE06 single point, 3 runs (cell with vacuum): from 5.6 min (108 atoms, 4 k-points) to 8.8 min (108 atoms, 3 k-points) on 16 vCPUs (Intel Xeon), summing to 20 min.", "Together these used 46 vCPU-hours.", "These runs were for 4 cuts of its faces together."]}}